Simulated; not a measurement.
{"series": "Single impacts of He on bare W(100), along the normal, aimed at point 23 of an evenly scattered sequence", "what_changes": "the impact's energy", "about": "These values are gathered from the members' own records, and the series may have further members that aren't given here. A pair of members is compared in the methods that have both. The methods disagree on it if two put it in opposite orders, each by more than any stated margin, and it's otherwise too close to tell if one is within that margin. Signs are counted likewise. A percentage is null where the mean size is within the margin. Agreement between methods doesn't show that they're right.", "quantities": [{"quantity": "the share of its energy that the projectile takes away, in %", "methods_and_checks": ["Each value is from one trajectory of a neutral atom into a slab at rest, by Born–Oppenheimer dynamics in VASP in the functional that is named. In r²SCAN this method passed our check against measured scattering and trapping of noble gases on Pt and W, which doesn't test damage or sputtering. The periodic cells are small, which can change what leaves and the damage. Such cells were tested against much larger ones with Ar, on a learned potential. Where either cell lost an atom off its top, both lost as many in about 70%. The counts of broken bonds differed by 28% of their mean. Bonds are judged by distance."], "members": [{"member": "8 eV", "note": "In r²SCAN: The He is reflected, and keeps 6.81 eV (85.2% of its energy). Nothing else leaves within 127 fs. No bond is left broken or new.", "r²SCAN": 85.2}, {"member": "15 eV", "note": "In r²SCAN: The He is reflected, and keeps 11.31 eV (75.4% of its energy). Nothing else leaves within 125 fs. No bond is left broken or new.", "r²SCAN": 75.4}, {"member": "25 eV", "note": "In r²SCAN: The He hasn't left by the end, when it's 5.7 Å beneath the host's top, with 0.5 eV of kinetic energy. Once relaxed it lies 5.4 Å beneath the host's top, 1.90 Å from the nearest W. Nothing leaves within 463 fs. Once relaxed, the slab's remaining atoms are within 0.2 Å of their places, and no bond between them is broken or new."}]}, {"quantity": "the projectile's greatest depth beneath the host's highest atom, in Å", "methods_and_checks": ["Each value is from one trajectory of a neutral atom into a slab at rest, by Born–Oppenheimer dynamics in VASP in the functional that is named. In r²SCAN this method passed our check against measured scattering and trapping of noble gases on Pt and W, which doesn't test damage or sputtering."], "members": [{"member": "8 eV", "r²SCAN": 0.66}, {"member": "15 eV", "r²SCAN": 1.23}, {"member": "25 eV", "r²SCAN": 8.22}]}, {"quantity": "the greatest kinetic energy of any of the slab's atoms, in eV", "methods_and_checks": ["Each value is from one trajectory of a neutral atom into a slab at rest, by Born–Oppenheimer dynamics in VASP in the functional that is named. In r²SCAN this method passed our check against measured scattering and trapping of noble gases on Pt and W, which doesn't test damage or sputtering."], "members": [{"member": "8 eV", "r²SCAN": 0.31}, {"member": "15 eV", "r²SCAN": 1.41}, {"member": "25 eV", "r²SCAN": 3.35}]}, {"quantity": "the potential energy at the step with the greatest force on the projectile, in eV", "methods_and_checks": ["Single points in VASP on structures from one r²SCAN trajectory for each member, counted from the slab at rest and the projectile far away. All the methods share those structures, and what an impact leaves is partly chance, so their agreement doesn't make a jump between members a trend. No such energy has been checked against a measurement."], "members": [{"member": "8 eV", "r²SCAN": 6.52, "r²SCAN+rVV10": 6.46, "PBEsol": 6.11, "RPBE": 6.95}, {"member": "15 eV", "r²SCAN": 14.08, "r²SCAN+rVV10": 14.02, "PBEsol": 13.54, "RPBE": 14.5}, {"member": "25 eV", "r²SCAN": 22.43, "r²SCAN+rVV10": 22.37, "PBEsol": 21.83, "RPBE": 22.91}], "agreement": {"margin": 0.2, "all methods": {"on_each_member's_sign": {"agree": 3, "disagree": 0}, "on_each_pair's_order": {"agree": 3, "disagree": 0}}, "r²SCAN+rVV10 against r²SCAN": {"on_each_member's_sign": {"agree": 3, "disagree": 0}, "on_each_pair's_order": {"agree": 3, "disagree": 0}, "mean_difference": -0.06, "mean_absolute_difference_as_percent_of_the_mean_size": 0.4, "mean_absolute_difference_in_changes_between_members_as_percent_of_their_mean_size": 0.0}, "PBEsol against r²SCAN": {"on_each_member's_sign": {"agree": 3, "disagree": 0}, "on_each_pair's_order": {"agree": 3, "disagree": 0}, "mean_difference": -0.517, "mean_absolute_difference_as_percent_of_the_mean_size": 3.6, "mean_absolute_difference_in_changes_between_members_as_percent_of_their_mean_size": 1.2}, "RPBE against r²SCAN": {"on_each_member's_sign": {"agree": 3, "disagree": 0}, "on_each_pair's_order": {"agree": 3, "disagree": 0}, "mean_difference": 0.443, "mean_absolute_difference_as_percent_of_the_mean_size": 3.1, "mean_absolute_difference_in_changes_between_members_as_percent_of_their_mean_size": 0.4}}}]}